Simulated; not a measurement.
{"series": "Pairs of a vacancy of O with a defect on a site of Sn in rutile SnO2, at the charge +2", "what_changes": "the partner", "about": "These values are gathered from the members' own records, and the series may have further members that aren't given here. A pair of members is compared in the methods that have both. The methods disagree on it if two put it in opposite orders, each by more than any stated margin, and it's otherwise too close to tell if one is within that margin. Signs are counted likewise. A percentage is null where the mean size is within the margin. Agreement between methods doesn't show that they're right.", "quantities": [{"quantity": "the relaxation volume with the Fermi level tied to the conduction band's edge, in Å³", "methods_and_checks": ["Plane-wave PAW DFT, from supercells' stresses, with each method on its own lattice. Against measurements, and as a share of their mean size, HSE06 missed the volumes of 12 dopants in Si, Ge, GaAs and diamond by 20% on average, the pressure shifts of 16 levels in Si, Ge, GaAs and InP by 19%, and the traceless dipoles of 6 defects in Si and diamond by 26%, with every clear sign right. Most of those levels' shifts are largely the band's own. No other host was checked, and so no oxide or nitride."], "members": [{"member": "Al on a site of Sn", "HSE06": 12.8, "DD-r²SCAN": 12.5, "HSEsol": 12.1}, {"member": "Ga on a site of Sn", "HSE06": 15.9, "DD-r²SCAN": 15.3, "HSEsol": 14.9}, {"member": "Zn on a site of Sn", "HSE06": 20.1, "DD-r²SCAN": 19.1, "r²SCAN": 19.0, "HSEsol": 18.9}], "agreement": {"margin": 0.7, "all methods": {"on_each_member's_sign": {"agree": 3, "disagree": 0}, "on_each_pair's_order": {"agree": 3, "disagree": 0}}, "DD-r²SCAN against HSE06": {"on_each_member's_sign": {"agree": 3, "disagree": 0}, "on_each_pair's_order": {"agree": 3, "disagree": 0}, "mean_difference": -0.633, "mean_absolute_difference_as_percent_of_the_mean_size": 3.9, "mean_absolute_difference_in_changes_between_members_as_percent_of_their_mean_size": 9.6}, "HSEsol against HSE06": {"on_each_member's_sign": {"agree": 3, "disagree": 0}, "on_each_pair's_order": {"agree": 3, "disagree": 0}, "mean_difference": -0.967, "mean_absolute_difference_as_percent_of_the_mean_size": 5.9, "mean_absolute_difference_in_changes_between_members_as_percent_of_their_mean_size": 6.8}}}]}